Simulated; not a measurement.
{"formula": "YMgPt2Ge2", "space_group": "P-3m1", "property": "Bader charges", "method": {"name": "r²SCAN, with Bader's analysis of the density", "program": "our DFT code", "known_error": "In our tests on over 100 crystals, our DFT code's and VASP's mean charges of an element differed by 0.01 e in the median, and by about 0.3 e at most, in perchlorates, where our DFT code's match a calculation with all the electrons."}, "notes": ["A Bader charge is not an oxidation state: in a salt it's usually smaller, and in an alloy it also counts how the atoms share the space.", "Our own script averages the atoms' charges, and gives any maximum of the density on a bond between two like atoms of a non-metal or metalloid to those atoms.", "Electrons between the atoms, as in an electride, count as an atom's unless the density has a maximum there.", "The values leave out spin–orbit coupling."], "structure": {"cell": {"a": 4.316, "c": 6.779}, "sites": [["Y", "1a", 0, 0, 0], ["Mg", "1b", 0, 0, 0.5], ["Pt", "2d", "1/3", "2/3", 0.2926], ["Ge", "2d", "1/3", "2/3", 0.7165]], "relaxed_in": "r²SCAN", "starting_structure": "a guess, made by putting other elements into a known structure and scaling its cell"}, "values": {"mean_charges_e": {"Y": 1.83, "Mg": 1.65, "Pt": -1.6, "Ge": -0.14}, "mean_basin_volumes_Å3": {"Y": 15.3, "Mg": 5.4, "Pt": 26.1, "Ge": 18.2}}, "ground_state": {"method": "r²SCAN", "program": "our DFT code", "energy_above_hull_meV_per_atom": 18, "magnetic_order": "none"}, "run_times": {"this_property": ["Our DFT code, r²SCAN single point with Bader charges (6 atoms, 972 k-points): 18 s on 4 vCPUs (AMD EPYC)."]}}